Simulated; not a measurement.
{"material": "Fm-3m Ag(110) on Fddd RuAl₂(001)", "family": "metals on semiconductors and insulators", "design": {"substrate": "RuAl2", "film": "Ag", "fit": 1}, "method": "One abrupt interface between two stoichiometric slabs in vacuum, at 0 K, with the film strained to the substrate. Indices are on the axes of each space group's standard setting. Each crystal was relaxed beforehand in r²SCAN+rVV10 in VASP. The learned potential PET-MAD ranked its faces and endings, and with D3 chose the arrangement, and but for magnetic metals and some other magnets set the film's thinning and inner displacements and each slab's far face, which DFT holds as they are. r²SCAN+rVV10 in our DFT code (PAW, 480 eV, dipole correction) relaxed up to 6 Å on each side of the interface, and the same atoms of each slab alone, for up to three pairs of endings. The values are those of the pair with the highest work of separation less the cost of its two cuts, which is the potential's less what the bare slabs gain in DFT. Band edges are those of the unstrained bulk crystals in HSE06, plus any spin–orbit shift from r²SCAN in VASP, lined up by the atoms' potentials in each slab's middle, and followed to the interface along any field there.", "check_against_measurements": {"summary": "The barriers were compared with published measurements on 249 pairs, whatever face was measured and with a pair's two barriers related by its measured gap, and were 0.45 eV off for electrons and 0.53 for holes (root mean square), with the largest misses on wide gaps. Their differences between two substrates under one metal beat predicting none, though for electrons only narrowly without the gaps of over 5 eV, but those between two metals on one substrate didn't: they were 0.44 eV off against 0.38, though 70% of those measured at 0.2 eV or more had the right sign. The works were compared with those of 62 pairs, mostly from liquid drops on ceramics or glass and then raised by 28% (the median by which the solid metals' calculated surface energies exceed their liquids' measured surface tensions), and were 0.76 J/m² too high on average, most of all on nitrides, SiC and diamond, and their differences were worse than predicting none (1.04 against 0.54 J/m²). The dipole is unchecked. Where two metals' barriers were calculated to differ by 0.65 eV or more, the measured difference was typically a third of that, so a ranking of metals is the calculation's, and may not hold in real contacts. The 25 electron barriers that were calculated at 0.6 eV or less, with 1.5 eV or more for holes, were 0.5 eV too low on average. About a fifth of the library was added after this comparison: most of its magnets, ordered alloys and semimetals, every crystal of over 24 atoms, and those with Pr, Nd or a noble gas. Eleven electron barriers with those metals, seven of them Cr's, were then 0.77 eV off, or 0.43 without Cr on BN, which was 2.2 eV too low. Three more were stopped unfinished.", "properties": {"electron barrier": {"bar": "missed, with an error in a change of substrate of 0.63 eV, against a bar of 0.40 and 1.31 for predicting no change", "least_change_taken_as_resolved": "0.65 eV"}, "hole barrier": {"bar": "missed, with an error in a change of substrate of 0.80 eV, against a bar of 0.40 and 1.71 for predicting no change", "least_change_taken_as_resolved": "0.8 eV"}}, "failed": {"a barrier's change between two metals on one substrate": "an error of 0.44 eV, against a bar of 0.40 and 0.38 for predicting no change", "work of separation": "an error in a change of 1.04 J/m², against a bar of 0.45 and 0.54 for predicting no change"}}, "known_limit": "Against measurements of liquid metals on crystals with a gap, this method's works of separation did worse than predicting no change. They are those of ideal, clean faces, and can be many times the measured ones, above all on diamond, SiC and nitrides.", "warnings": ["Nothing tests how far the two crystals would react in time, or whether this interface could be grown. Other faces, endings or oxygen contents can give very different values."], "caution": "Some of these results are doubtful; see the notes after them.", "substrate": {"formula": "RuAl2", "space_group": "Fddd", "lattice_lengths_A": [4.699, 7.963, 8.772], "face": "(001)", "cells_in_the_ending": 1, "outer_planes_before_relaxing": "RuAl₂, RuAl₂ at 2.2 Å", "on_the_relaxed_bare_face": "each element's outermost atom lies at a depth of 0.0 Å for Al and 0.1 Å for Ru", "hse06_gap_eV": 0.59, "r2scan_rvv10_gap_without_spin_orbit_coupling_eV": 0.18, "spin_orbit_coupling_included": true, "bare_ionisation_energy_eV": 4.38, "bare_electron_affinity_eV": 3.79}, "film": {"formula": "Ag", "space_group": "Fm-3m", "lattice_lengths_A": [4.083, 4.083, 4.083], "face": "(110)", "cells_in_the_ending": 1, "outer_planes_before_relaxing": "Ag, Ag at 1.4 Å, Ag at 2.9 Å", "note": "The lattice lengths are the unstrained crystal's, and the bare levels the strained film's.", "bare_work_function_eV": 4.23}, "fit": "8 cells of Ag(110) on 5 of RuAl₂(001), with [001] along [310], in 93.5 Å² and 229 atoms; the film is strained by +0.7% and −1.5% in the plane and +0.7% along its normal", "values": {"electron_barrier_eV": 0.83, "hole_barrier_eV": -0.24, "work_of_separation_J_per_m2": 2.28, "shortest_distance_across_A": 2.48, "interface_dipole_eV": -0.39}, "standard_errors": {"electron_barrier_eV": 0.24, "hole_barrier_eV": 0.24, "interface_dipole_eV": 0.24}, "definitions": {"electron_barrier_eV": "The substrate's conduction edge less the Fermi level.", "hole_barrier_eV": "The Fermi level less the substrate's valence edge.", "work_of_separation_J_per_m2": "The energy to part the interface into two relaxed slabs, with the film still strained.", "shortest_distance_across_A": "The shortest distance between an atom of the substrate and one of the film.", "interface_dipole_eV": "How far joining raises the film's levels against the substrate's, from where a common vacuum level puts them.", "standard_errors": "Rough allowances for tied endings, a field in a slab, charge in r²SCAN's bands or a semimetal's gap on the k-mesh. They aren't statistical, and leave out the method's own error."}, "search": ["the learned potential PET-MAD, with D3's dispersion, relaxed 32 placings, and has a work of separation of 2.33 J/m² for this one", "RuAl₂ ends, before relaxing and in one cell of its face, in RuAl₂, RuAl₂ at 2.2 Å"], "other_endings": [], "bonding": "shortest distance across 2.48 Å (Ag–Al, the film's atom first); contacts within 1.17 times their covalent radii and 0.7 Å of both atoms' shortest: Ag–Al 15.0 per nm² at 2.48–2.80 Å, Ag–Ru 10.7 per nm² at 2.94–3.23 Å", "structure": {"cell_A": [[-7.011, 4.047, 0.0], [-9.092, -8.094, 0.0], [0.0, 0.0, 48.0]], "symbols": "Ru Al Al Ru Al Al Ru Al Al Ru Al Al Ru Al Al Ru Al Al Ru Al Al Ru Al Al Ru Al Al Ru Al Al Ru Al Al Ru Al Al Ru Al Al Ru Al Al Ru Al Al Ru Al Al Ru Al Al Ru Al Al Ru Al Al Ru Al Al Ru Al Al Ru Al Al Ru Al Al Ru Al Al Ru Al Al Ru Al Al Ru Al Al Ru Al Al Ru Al Al Ru Al Al Ru Al Al Ru Al Al Ru Al Al Ru Al Al Ru Al Al Ru Al Al Ru Al Al Ru Al Al Ru Al Al Ru Al Al Ru Al Al Ru Al Al Ru Al Al Ru Al Al Ru Al Al Ru Al Al Ru Al Al Ru Al Al Ru Al Al Ru Al Al Ru Al Al Ru Al Al Ru Al Al Ru Al Al Ru Al Al Ag Ag Ag Ag Ag Ag Ag Ag Ag Ag Ag Ag Ag Ag Ag Ag Ag Ag Ag Ag Ag Ag Ag Ag Ag Ag Ag Ag Ag Ag Ag Ag Ag Ag Ag Ag Ag Ag Ag Ag Ag Ag Ag Ag Ag Ag Ag Ag Ag Ag Ag Ag Ag Ag Ag Ag Ag Ag Ag Ag Ag Ag Ag Ag", "substrate_atoms": 165, "positions_from_the_learned_potential_A": [[-10.36, -2.03, 7.09], [-7.99, -3.39, 6.9], [-8.12, -0.66, 6.89], [-11.48, -4.05, 9.24], [-9.22, -2.73, 9.16], [-6.89, -1.33, 9.16], [-9.17, -4.05, 11.4], [-9.19, -1.34, 11.37], [-6.91, -2.71, 11.37], [-8.05, -2.02, 13.56], [-5.79, -0.69, 13.56], [-10.31, -3.36, 13.56], [-10.36, -2.02, 15.75], [-8.0, -3.36, 15.75], [-8.11, -0.69, 15.75], [-11.48, -4.05, 17.94], [-9.22, -2.72, 17.94], [-6.88, -1.33, 17.94], [-9.17, -4.05, 20.14], [-9.19, -1.33, 20.14], [-6.91, -2.72, 20.14], [-8.05, -2.02, 22.33], [-5.79, -0.69, 22.33], [-10.31, -3.36, 22.33], [-10.36, -2.02, 24.52], [-8.0, -3.35, 24.54], [-8.11, -0.7, 24.53], [-11.48, -4.04, 26.69], [-9.23, -2.71, 26.77], [-6.87, -1.34, 26.73], [-9.17, -4.06, 28.91], [-9.18, -1.27, 28.96], [-6.88, -2.69, 28.96], [-8.13, 2.02, 7.09], [-5.76, 0.65, 6.9], [-5.88, 3.39, 6.89], [-9.25, -0.0, 9.24], [-6.99, 1.32, 9.16], [-13.75, -5.37, 9.16], [-6.94, -0.0, 11.4], [-6.96, 2.71, 11.37], [-4.68, 1.33, 11.37], [-5.82, 2.02, 13.56], [-12.65, -4.74, 13.56], [-8.07, 0.69, 13.56], [-8.13, 2.02, 15.75], [-5.76, 0.69, 15.75], [-5.87, 3.36, 15.75], [-9.25, 0.0, 17.94], [-6.99, 1.33, 17.94], [-13.74, -5.38, 17.94], [-6.93, 0.0, 20.14], [-6.96, 2.72, 20.14], [-4.68, 1.33, 20.14], [-5.82, 2.02, 22.33], [-12.65, -4.74, 22.33], [-8.07, 0.69, 22.33], [-8.13, 2.02, 24.49], [-5.76, 0.69, 24.49], [-5.88, 3.36, 24.49], [-9.24, -0.01, 26.69], [-7.0, 1.31, 26.66], [-13.73, -5.35, 26.66], [-6.93, 0.03, 28.83], [-6.94, 2.71, 28.78], [-4.69, 1.35, 28.78], [-5.74, -2.03, 7.09], [-10.38, 0.65, 6.9], [-3.49, -0.66, 6.89], [-6.86, -4.05, 9.24], [-4.6, -2.73, 9.16], [-2.27, -1.33, 9.16], [-11.56, -0.0, 11.4], [-4.57, -1.34, 11.37], [-9.3, 1.33, 11.37], [-3.43, -2.02, 13.56], [-1.17, -0.69, 13.56], [-5.69, -3.36, 13.56], [-5.74, -2.02, 15.75], [-10.39, 0.69, 15.75], [-3.48, -0.69, 15.75], [-6.86, -4.05, 17.94], [-4.6, -2.72, 17.94], [-2.26, -1.33, 17.94], [-4.55, -4.05, 20.14], [-4.57, -1.33, 20.14], [-9.3, 1.33, 20.14], [-3.43, -2.02, 22.33], [-1.17, -0.69, 22.33], [-5.69, -3.36, 22.33], [-5.75, -2.03, 24.51], [-10.39, 0.69, 24.53], [-3.49, -0.7, 24.5], [-6.86, -4.05, 26.72], [-4.61, -2.73, 26.74], [-2.25, -1.33, 26.67], [-4.55, -4.03, 28.92], [-4.53, -1.26, 28.87], [-9.28, 1.39, 28.87], [-3.51, 2.02, 7.09], [-1.14, 0.65, 6.9], [-10.35, -4.71, 6.89], [-4.63, -0.0, 9.24], [-2.36, 1.32, 9.16], [-9.13, -5.37, 9.16], [-2.31, -0.0, 11.4], [-11.42, -5.38, 11.37], [-9.15, -6.76, 11.37], [-10.29, -6.07, 13.56], [-8.03, -4.74, 13.56], [-3.45, 0.69, 13.56], [-12.6, -6.07, 15.75], [-10.23, -7.4, 15.75], [-10.34, -4.74, 15.75], [-4.62, 0.0, 17.94], [-2.37, 1.33, 17.94], [-9.11, -5.38, 17.94], [-2.31, 0.0, 20.14], [-11.43, -5.38, 20.14], [-9.15, -6.76, 20.14], [-10.29, -6.07, 22.33], [-8.03, -4.74, 22.33], [-3.45, 0.69, 22.33], [-12.6, -6.06, 24.48], [-10.23, -7.39, 24.49], [-10.34, -4.73, 24.53], [-4.62, -0.01, 26.63], [-2.37, 1.33, 26.66], [-9.11, -5.36, 26.73], [-2.31, 0.01, 28.77], [-11.45, -5.43, 28.86], [-9.19, -6.82, 28.86], [-7.97, -6.07, 7.09], [-12.62, -3.39, 6.9], [-5.73, -4.71, 6.89], [-7.01, 4.04, 9.24], [-13.84, -2.73, 9.16], [-11.52, -1.33, 9.16], [-13.79, -4.05, 11.4], [-6.8, -5.38, 11.37], [-11.54, -2.71, 11.37], [-12.67, -2.02, 13.56], [-10.42, -0.69, 13.56], [-14.93, -3.36, 13.56], [-7.97, -6.07, 15.75], [-12.62, -3.36, 15.75], [-5.72, -4.74, 15.75], [0.0, 0.0, 17.94], [-13.85, -2.72, 17.94], [-11.5, -1.33, 17.94], [-13.79, -4.05, 20.14], [-6.8, -5.38, 20.14], [-11.53, -2.72, 20.14], [-12.67, -2.02, 22.33], [-10.42, -0.69, 22.33], [-14.93, -3.36, 22.33], [-7.97, -6.06, 24.51], [-12.62, -3.35, 24.52], [-5.72, -4.74, 24.54], [-9.09, -8.08, 26.63], [-13.85, -2.7, 26.73], [-11.5, -1.33, 26.77], [-13.8, -4.07, 28.83], [-6.83, -5.39, 28.96], [-11.55, -2.77, 28.96], [-4.41, -3.81, 41.11], [-8.97, 0.49, 39.77], [-4.41, -3.81, 38.27], [-8.97, 0.49, 36.83], [-4.41, -3.81, 35.37], [-8.97, 0.49, 33.94], [-4.4, -3.8, 32.41], [-8.9, 0.38, 31.11], [-7.92, -1.79, 41.11], [-5.47, -1.53, 39.77], [-7.92, -1.79, 38.27], [-5.46, -1.54, 36.83], [-7.92, -1.79, 35.41], [-5.46, -1.53, 33.94], [-7.93, -1.81, 32.57], [-5.6, -1.53, 31.1], [-9.32, -4.32, 41.11], [-6.86, -4.06, 39.77], [-9.31, -4.32, 38.27], [-6.86, -4.07, 36.83], [-9.32, -4.32, 35.37], [-6.86, -4.07, 33.97], [-9.32, -4.32, 32.43], [-6.87, -4.05, 31.14], [-12.82, -2.29, 41.11], [-10.37, -2.04, 39.77], [-12.82, -2.29, 38.27], [-10.37, -2.04, 36.83], [-12.82, -2.3, 35.41], [-10.37, -2.04, 33.96], [-12.8, -2.26, 32.55], [-10.35, -2.04, 31.11], [-10.71, -6.85, 41.11], [-8.26, -6.59, 39.77], [-10.71, -6.84, 38.27], [-8.26, -6.6, 36.83], [-10.71, -6.85, 35.38], [-8.25, -6.6, 33.94], [-10.68, -6.8, 32.48], [-8.12, -6.58, 31.1], [-14.22, -4.82, 41.11], [-11.76, -4.57, 39.77], [-14.21, -4.82, 38.27], [-11.76, -4.57, 36.83], [-14.22, -4.83, 35.37], [-11.77, -4.57, 33.94], [-14.23, -4.84, 32.39], [-11.82, -4.45, 31.11], [-3.02, -1.28, 41.11], [-7.58, 3.02, 39.77], [-3.01, -1.28, 38.27], [-7.57, 3.02, 36.83], [-3.01, -1.28, 35.38], [-7.56, 3.01, 33.91], [-3.04, -1.32, 32.49], [-7.73, 3.12, 31.08], [-6.52, 0.74, 41.11], [-4.07, 0.99, 39.77], [-6.52, 0.74, 38.27], [-4.07, 0.99, 36.83], [-6.52, 0.74, 35.36], [-4.08, 1.01, 33.91], [-6.5, 0.78, 32.39], [-3.92, 0.9, 31.08]], "relaxed_positions_A": [[-10.36, -2.03, 7.09], [-7.99, -3.39, 6.9], [-8.12, -0.66, 6.89], [-11.48, -4.05, 9.24], [-9.22, -2.73, 9.16], [-6.89, -1.33, 9.16], [-9.17, -4.05, 11.4], [-9.19, -1.34, 11.37], [-6.91, -2.71, 11.37], [-8.05, -2.02, 13.56], [-5.79, -0.69, 13.56], [-10.31, -3.36, 13.56], [-10.36, -2.02, 15.75], [-8.0, -3.36, 15.75], [-8.11, -0.69, 15.75], [-11.48, -4.05, 17.94], [-9.22, -2.72, 17.94], [-6.88, -1.33, 17.94], [-9.17, -4.05, 20.14], [-9.19, -1.33, 20.14], [-6.91, -2.72, 20.14], [-8.05, -2.02, 22.33], [-5.79, -0.69, 22.33], [-10.31, -3.36, 22.33], [-10.36, -2.02, 24.54], [-8.0, -3.36, 24.54], [-8.11, -0.7, 24.53], [-11.48, -4.04, 26.72], [-9.22, -2.71, 26.77], [-6.88, -1.34, 26.73], [-9.17, -4.06, 28.95], [-9.19, -1.28, 28.96], [-6.88, -2.7, 28.96], [-8.13, 2.02, 7.09], [-5.76, 0.65, 6.9], [-5.88, 3.39, 6.89], [-9.25, -0.0, 9.24], [-6.99, 1.32, 9.16], [-13.75, -5.37, 9.16], [-6.94, -0.0, 11.4], [-6.96, 2.71, 11.37], [-4.68, 1.33, 11.37], [-5.82, 2.02, 13.56], [-12.65, -4.74, 13.56], [-8.07, 0.69, 13.56], [-8.13, 2.02, 15.75], [-5.76, 0.69, 15.75], [-5.87, 3.36, 15.75], [-9.25, 0.0, 17.94], [-6.99, 1.33, 17.94], [-13.74, -5.38, 17.94], [-6.93, 0.0, 20.14], [-6.96, 2.72, 20.14], [-4.68, 1.33, 20.14], [-5.82, 2.02, 22.33], [-12.65, -4.74, 22.33], [-8.07, 0.69, 22.33], [-8.13, 2.02, 24.51], [-5.76, 0.69, 24.5], [-5.87, 3.36, 24.5], [-9.25, -0.0, 26.72], [-6.99, 1.31, 26.68], [-13.74, -5.36, 26.68], [-6.93, 0.02, 28.88], [-6.95, 2.72, 28.83], [-4.68, 1.33, 28.83], [-5.74, -2.03, 7.09], [-10.38, 0.65, 6.9], [-3.49, -0.66, 6.89], [-6.86, -4.05, 9.24], [-4.6, -2.73, 9.16], [-2.27, -1.33, 9.16], [-11.56, -0.0, 11.4], [-4.57, -1.34, 11.37], [-9.3, 1.33, 11.37], [-3.43, -2.02, 13.56], [-1.17, -0.69, 13.56], [-5.69, -3.36, 13.56], [-5.74, -2.02, 15.75], [-10.39, 0.69, 15.75], [-3.48, -0.69, 15.75], [-6.86, -4.05, 17.94], [-4.6, -2.72, 17.94], [-2.26, -1.33, 17.94], [-4.55, -4.05, 20.14], [-4.57, -1.33, 20.14], [-9.3, 1.33, 20.14], [-3.43, -2.02, 22.33], [-1.17, -0.69, 22.33], [-5.69, -3.36, 22.33], [-5.74, -2.03, 24.53], [-10.39, 0.69, 24.53], [-3.49, -0.7, 24.5], [-6.86, -4.05, 26.75], [-4.6, -2.72, 26.74], [-2.26, -1.33, 26.68], [-4.55, -4.03, 28.96], [-4.54, -1.27, 28.9], [-9.27, 1.38, 28.9], [-3.51, 2.02, 7.09], [-1.14, 0.65, 6.9], [-10.35, -4.71, 6.89], [-4.63, -0.0, 9.24], [-2.36, 1.32, 9.16], [-9.13, -5.37, 9.16], [-2.31, -0.0, 11.4], [-11.42, -5.38, 11.37], [-9.15, -6.76, 11.37], [-10.29, -6.07, 13.56], [-8.03, -4.74, 13.56], [-3.45, 0.69, 13.56], [-12.6, -6.07, 15.75], [-10.23, -7.4, 15.75], [-10.34, -4.74, 15.75], [-4.62, 0.0, 17.94], [-2.37, 1.33, 17.94], [-9.11, -5.38, 17.94], [-2.31, 0.0, 20.14], [-11.43, -5.38, 20.14], [-9.15, -6.76, 20.14], [-10.29, -6.07, 22.33], [-8.03, -4.74, 22.33], [-3.45, 0.69, 22.33], [-12.59, -6.07, 24.51], [-10.23, -7.4, 24.5], [-10.33, -4.73, 24.53], [-4.63, -0.0, 26.67], [-2.37, 1.33, 26.68], [-9.11, -5.37, 26.74], [-2.31, 0.0, 28.82], [-11.45, -5.42, 28.89], [-9.18, -6.82, 28.89], [-7.97, -6.07, 7.09], [-12.62, -3.39, 6.9], [-5.73, -4.71, 6.89], [-7.01, 4.04, 9.24], [-13.84, -2.73, 9.16], [-11.52, -1.33, 9.16], [-13.79, -4.05, 11.4], [-6.8, -5.38, 11.37], [-11.54, -2.71, 11.37], [-12.67, -2.02, 13.56], [-10.42, -0.69, 13.56], [-14.93, -3.36, 13.56], [-7.97, -6.07, 15.75], [-12.62, -3.36, 15.75], [-5.72, -4.74, 15.75], [0.0, 0.0, 17.94], [-13.85, -2.72, 17.94], [-11.5, -1.33, 17.94], [-13.79, -4.05, 20.14], [-6.8, -5.38, 20.14], [-11.53, -2.72, 20.14], [-12.67, -2.02, 22.33], [-10.42, -0.69, 22.33], [-14.93, -3.36, 22.33], [-7.97, -6.06, 24.53], [-12.62, -3.35, 24.52], [-5.71, -4.74, 24.54], [-9.09, -8.09, 26.67], [-13.84, -2.71, 26.73], [-11.5, -1.33, 26.77], [-13.79, -4.07, 28.87], [-6.84, -5.4, 28.96], [-11.54, -2.77, 28.96], [-4.41, -3.81, 41.17], [-8.97, 0.49, 39.83], [-4.41, -3.81, 38.33], [-8.97, 0.49, 36.89], [-4.41, -3.81, 35.41], [-8.97, 0.5, 33.99], [-4.4, -3.81, 32.42], [-8.87, 0.38, 31.16], [-7.92, -1.78, 41.17], [-5.47, -1.53, 39.83], [-7.92, -1.78, 38.33], [-5.46, -1.53, 36.89], [-7.92, -1.78, 35.45], [-5.47, -1.54, 33.99], [-7.94, -1.81, 32.63], [-5.61, -1.52, 31.14], [-9.31, -4.31, 41.17], [-6.86, -4.06, 39.83], [-9.31, -4.31, 38.33], [-6.86, -4.06, 36.89], [-9.31, -4.32, 35.41], [-6.86, -4.06, 34.01], [-9.33, -4.32, 32.43], [-6.87, -4.06, 31.17], [-12.82, -2.29, 41.17], [-10.37, -2.04, 39.83], [-12.82, -2.29, 38.33], [-10.37, -2.04, 36.89], [-12.82, -2.3, 35.45], [-10.37, -2.04, 34.0], [-12.8, -2.26, 32.62], [-10.36, -2.04, 31.14], [-10.71, -6.84, 41.17], [-8.26, -6.59, 39.83], [-10.71, -6.84, 38.33], [-8.26, -6.59, 36.89], [-10.71, -6.85, 35.43], [-8.25, -6.59, 33.99], [-10.67, -6.79, 32.56], [-8.11, -6.61, 31.14], [-14.22, -4.82, 41.17], [-11.76, -4.57, 39.83], [-14.21, -4.82, 38.33], [-11.76, -4.57, 36.89], [-14.22, -4.82, 35.41], [-11.77, -4.58, 33.99], [-14.25, -4.85, 32.45], [-11.87, -4.46, 31.16], [-3.02, -1.28, 41.17], [-7.57, 3.02, 39.83], [-3.01, -1.28, 38.33], [-7.57, 3.02, 36.89], [-3.02, -1.28, 35.43], [-7.57, 3.01, 33.98], [-3.05, -1.34, 32.56], [-7.76, 3.13, 31.14], [-6.52, 0.75, 41.17], [-4.07, 1.0, 39.83], [-6.52, 0.75, 38.33], [-4.07, 1.0, 36.89], [-6.51, 0.74, 35.41], [-4.07, 1.01, 33.98], [-6.48, 0.77, 32.45], [-3.88, 0.88, 31.14]], "largest_force_eV_per_A": 0.021}, "notes_on_the_results": {"warnings": ["Alone, the slab of RuAl₂ has states deep in its gap, as a face that isn't fully reconstructed does. Its bare levels, the dipole and the work may therefore be far from a real surface's, and so may the line-up where the crystals hardly bond.", "The Fermi level has reached r²SCAN's own valence band, whose carriers hold it back, so the barriers are less sure. The edges are read just behind the relaxed atoms.", "A negative barrier's size isn't reliable, since the edges were corrected after the charge had settled, and the k-mesh misses the band's extremum. It means that there is little or no barrier, and that the other is about the gap."]}, "run_times": ["structure search with the learned potential PET-MAD and D3 (229 atoms): 283 s on 16 vCPUs (AMD EPYC).", "r²SCAN+rVV10 potentials and edges of a bulk crystal in our DFT code (6 atoms): 6 s on 16 vCPUs (AMD EPYC).", "HSE06 band edges of a bulk crystal in our DFT code (6 atoms): 12 s on 16 vCPUs (Intel Xeon).", "r²SCAN+rVV10 relaxation of a slab in our DFT code, 3 runs (64 to 229 atoms): 89 to 1,254 s each on 16 vCPUs (Intel Xeon).", "r²SCAN+rVV10 single point of a slab in our DFT code (229 atoms): 572 s on 60 vCPUs (AMD EPYC).", "r²SCAN+rVV10 single point of a slab in our DFT code, 2 runs (64 to 165 atoms): 120 to 232 s each on 16 vCPUs (Intel Xeon)."]}